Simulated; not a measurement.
{"series": "W clusters on fluorinated α-Al₂O₃(0001), with 15.3 bridging F per nm²", "what_changes": "the number of atoms", "about": "These values are gathered from the members' own records, and the series may have further members that aren't given here. A pair of members is compared in the methods that have both. The methods disagree on it if two put it in opposite orders, each by more than any stated margin, and it's otherwise too close to tell if one is within that margin. Signs are counted likewise. A percentage is null where the mean size is within the margin. Agreement between methods doesn't show that they're right.", "quantities": [{"quantity": "heaped less flat, for the whole cluster (positive if flat is lower), in eV", "methods_and_checks": ["Slab DFT in our DFT code, on the lowest flat and heaped clusters that a search with learned potentials and DFT found. Each semilocal method relaxed those, and any hybrid's or VASP's values are single points. A positive binding is a gain. One that breaks or much stretches a bond of the slab counts as reacted, and is used only where no other was found, or where most clusters react. A cluster is heaped if an atom sits on top of others, or stands over 1.2 Å above one and clearly further from the slab, so an upright one counts. Any other is called flat, and can be tilted, puckered or even three-dimensional. Either may be a saddle. This method missed our own marks against measurements. In r²SCAN+rVV10, dimers' binding on metals had a median error of 47% (0.09 eV; always guessing the measured median gives 34%), too strong in 6 of 14, with the right sign in 10 of 11 changes over 0.1 eV. Lone atoms' binding, nearly all on metals, had a median error of 26% (0.53 eV; always guessing the measured median gives 15%), too strong in 21 of 26, with the right sign in 48 of 62 changes over 0.1 eV. Whether the flat cluster of six is the lower gave the observed wetting in 50 of 59 pairs, and wrongly said 'wets' in 9 and 'does not wet' in 0, while guessing that metals alone are wetted gets 50. No nitride, silica or passivated face was among these. The search can miss a form's lowest cluster, and the slab, its mesh or a sheet's cell can be too small. A search of twice the effort from another seed, on 25 random pairs whose surface mostly stays intact, ended over 0.1 eV lower for 8 of 129 structures and as much higher for 1 (by at most 1.2 eV, or 11% of that one's binding against free atoms). It found 6 forms that the first hadn't, and missed 3. With a denser mesh (and a metal one layer thicker) or a wider sheet, the binding per atom of 12 clusters of four against free atoms moved by at most 0.09 eV (2%). Heaped less flat moved by at most 0.11 eV (10% of its mean size), but for one case whose new search missed the lowest heap, by 2.0 eV."], "members": [{"member": "2 atoms", "note": "Its flat form's atoms differ in height by 1.0 Å, so that form isn't a level layer.", "r²SCAN+rVV10": 0.0, "PBEsol": 0.0, "rev-vdW-DF2": 0.01, "HSE06+D3(BJ)": 0.02}, {"member": "3 atoms", "note": "Its flat form's atoms differ in height by 1.2 Å, so that form isn't a level layer.", "r²SCAN+rVV10": 0.0, "PBEsol": 0.0}, {"member": "4 atoms", "note": "Its flat form's atoms differ in height by 1.2 Å, so that form isn't a level layer.", "r²SCAN+rVV10": -0.3, "PBEsol": -0.17, "rev-vdW-DF2": -0.1, "HSE06+D3(BJ)": -0.22}], "agreement": {"margin": 0.05, "all methods": {"on_each_member's_sign": {"agree": 1, "disagree": 0, "too_close_to_tell": 2}, "on_each_pair's_order": {"agree": 2, "disagree": 0, "too_close_to_tell": 1}}, "PBEsol against r²SCAN+rVV10": {"on_each_member's_sign": {"agree": 1, "disagree": 0, "too_close_to_tell": 2}, "on_each_pair's_order": {"agree": 2, "disagree": 0, "too_close_to_tell": 1}, "mean_difference": 0.0433, "mean_absolute_difference_as_percent_of_the_mean_size": 43.3, "mean_absolute_difference_in_changes_between_members_as_percent_of_their_mean_size": 43.3}, "rev-vdW-DF2 against r²SCAN+rVV10": {"on_each_member's_sign": {"agree": 1, "disagree": 0, "too_close_to_tell": 1}, "on_each_pair's_order": {"agree": 1, "disagree": 0}, "mean_difference": 0.105, "mean_absolute_difference_as_percent_of_the_mean_size": 70.0, "mean_absolute_difference_in_changes_between_members_as_percent_of_their_mean_size": 63.3}, "HSE06+D3(BJ) against r²SCAN+rVV10": {"on_each_member's_sign": {"agree": 1, "disagree": 0, "too_close_to_tell": 1}, "on_each_pair's_order": {"agree": 1, "disagree": 0}, "mean_difference": 0.05, "mean_absolute_difference_as_percent_of_the_mean_size": 33.3, "mean_absolute_difference_in_changes_between_members_as_percent_of_their_mean_size": 20.0}}}, {"quantity": "binding of the last atom, against a lone adatom, in eV", "methods_and_checks": ["Slab DFT in our DFT code, on the lowest flat and heaped clusters that a search with learned potentials and DFT found. Each semilocal method relaxed those, and any hybrid's or VASP's values are single points. A positive binding is a gain. One that breaks or much stretches a bond of the slab counts as reacted, and is used only where no other was found, or where most clusters react. A cluster is heaped if an atom sits on top of others, or stands over 1.2 Å above one and clearly further from the slab, so an upright one counts. Any other is called flat, and can be tilted, puckered or even three-dimensional. Either may be a saddle. This method missed our own marks against measurements. In r²SCAN+rVV10, dimers' binding on metals had a median error of 47% (0.09 eV; always guessing the measured median gives 34%), too strong in 6 of 14, with the right sign in 10 of 11 changes over 0.1 eV. Lone atoms' binding, nearly all on metals, had a median error of 26% (0.53 eV; always guessing the measured median gives 15%), too strong in 21 of 26, with the right sign in 48 of 62 changes over 0.1 eV. Whether the flat cluster of six is the lower gave the observed wetting in 50 of 59 pairs, and wrongly said 'wets' in 9 and 'does not wet' in 0, while guessing that metals alone are wetted gets 50. No nitride, silica or passivated face was among these. The search can miss a form's lowest cluster, and the slab, its mesh or a sheet's cell can be too small. A search of twice the effort from another seed, on 25 random pairs whose surface mostly stays intact, ended over 0.1 eV lower for 8 of 129 structures and as much higher for 1 (by at most 1.2 eV, or 11% of that one's binding against free atoms). It found 6 forms that the first hadn't, and missed 3. With a denser mesh (and a metal one layer thicker) or a wider sheet, the binding per atom of 12 clusters of four against free atoms moved by at most 0.09 eV (2%). Heaped less flat moved by at most 0.11 eV (10% of its mean size), but for one case whose new search missed the lowest heap, by 2.0 eV."], "members": [{"member": "2 atoms", "note": "Its flat form's atoms differ in height by 1.0 Å, so that form isn't a level layer.", "r²SCAN+rVV10": 3.76, "PBEsol": 5.39, "rev-vdW-DF2": 5.18, "HSE06+D3(BJ)": 3.35}, {"member": "3 atoms", "note": "Its flat form's atoms differ in height by 1.2 Å, so that form isn't a level layer.", "r²SCAN+rVV10": 4.35, "PBEsol": 5.85, "rev-vdW-DF2": 5.5}, {"member": "4 atoms", "note": "Its flat form's atoms differ in height by 1.2 Å, so that form isn't a level layer.", "r²SCAN+rVV10": 5.14, "PBEsol": 6.14, "rev-vdW-DF2": 5.62}, {"member": "5 atoms", "note": "A reacted structure lies 1.2 eV lower in r²SCAN+rVV10. Its own record lists doubts.", "r²SCAN+rVV10": 5.89, "PBEsol": 7.01, "rev-vdW-DF2": 6.5}, {"member": "6 atoms", "note": "A reacted structure lies 0.9 eV lower in r²SCAN+rVV10. Its own record lists doubts.", "r²SCAN+rVV10": 5.75, "PBEsol": 6.8, "rev-vdW-DF2": 6.29}], "agreement": {"margin": 0.05, "all methods": {"on_each_member's_sign": {"agree": 5, "disagree": 0}, "on_each_pair's_order": {"agree": 10, "disagree": 0}}, "PBEsol against r²SCAN+rVV10": {"on_each_member's_sign": {"agree": 5, "disagree": 0}, "on_each_pair's_order": {"agree": 10, "disagree": 0}, "mean_difference": 1.26, "mean_absolute_difference_as_percent_of_the_mean_size": 25.3, "mean_absolute_difference_in_changes_between_members_as_percent_of_their_mean_size": 30.2}, "rev-vdW-DF2 against r²SCAN+rVV10": {"on_each_member's_sign": {"agree": 5, "disagree": 0}, "on_each_pair's_order": {"agree": 10, "disagree": 0}, "mean_difference": 0.84, "mean_absolute_difference_as_percent_of_the_mean_size": 16.9, "mean_absolute_difference_in_changes_between_members_as_percent_of_their_mean_size": 44.0}}}, {"quantity": "energy per atom over the bulk metal, in eV", "methods_and_checks": ["Slab DFT in our DFT code, on the lowest flat and heaped clusters that a search with learned potentials and DFT found. Each semilocal method relaxed those, and any hybrid's or VASP's values are single points. A positive binding is a gain. One that breaks or much stretches a bond of the slab counts as reacted, and is used only where no other was found, or where most clusters react. A cluster is heaped if an atom sits on top of others, or stands over 1.2 Å above one and clearly further from the slab, so an upright one counts. Any other is called flat, and can be tilted, puckered or even three-dimensional. Either may be a saddle. This method missed our own marks against measurements. In r²SCAN+rVV10, dimers' binding on metals had a median error of 47% (0.09 eV; always guessing the measured median gives 34%), too strong in 6 of 14, with the right sign in 10 of 11 changes over 0.1 eV. Lone atoms' binding, nearly all on metals, had a median error of 26% (0.53 eV; always guessing the measured median gives 15%), too strong in 21 of 26, with the right sign in 48 of 62 changes over 0.1 eV. Whether the flat cluster of six is the lower gave the observed wetting in 50 of 59 pairs, and wrongly said 'wets' in 9 and 'does not wet' in 0, while guessing that metals alone are wetted gets 50. No nitride, silica or passivated face was among these. The search can miss a form's lowest cluster, and the slab, its mesh or a sheet's cell can be too small. A search of twice the effort from another seed, on 25 random pairs whose surface mostly stays intact, ended over 0.1 eV lower for 8 of 129 structures and as much higher for 1 (by at most 1.2 eV, or 11% of that one's binding against free atoms). It found 6 forms that the first hadn't, and missed 3. With a denser mesh (and a metal one layer thicker) or a wider sheet, the binding per atom of 12 clusters of four against free atoms moved by at most 0.09 eV (2%). Heaped less flat moved by at most 0.11 eV (10% of its mean size), but for one case whose new search missed the lowest heap, by 2.0 eV."], "members": [{"member": "2 atoms", "note": "Its flat form's atoms differ in height by 1.0 Å, so that form isn't a level layer.", "r²SCAN+rVV10": 6.31, "PBEsol": 6.44, "rev-vdW-DF2": 5.99}, {"member": "3 atoms", "note": "Its flat form's atoms differ in height by 1.2 Å, so that form isn't a level layer.", "r²SCAN+rVV10": 5.48, "PBEsol": 5.39, "rev-vdW-DF2": 5.02}, {"member": "4 atoms", "note": "Its flat form's atoms differ in height by 1.2 Å, so that form isn't a level layer.", "r²SCAN+rVV10": 4.87, "PBEsol": 4.79, "rev-vdW-DF2": 4.51}, {"member": "5 atoms", "note": "A reacted structure lies 1.2 eV lower in r²SCAN+rVV10. Its own record lists doubts.", "r²SCAN+rVV10": 4.36, "PBEsol": 4.26, "rev-vdW-DF2": 4.02}, {"member": "6 atoms", "note": "A reacted structure lies 0.9 eV lower in r²SCAN+rVV10. Its own record lists doubts.", "r²SCAN+rVV10": 4.04, "PBEsol": 3.93, "rev-vdW-DF2": 3.73}], "agreement": {"margin": 0.04, "all methods": {"on_each_member's_sign": {"agree": 5, "disagree": 0}, "on_each_pair's_order": {"agree": 10, "disagree": 0}}, "PBEsol against r²SCAN+rVV10": {"on_each_member's_sign": {"agree": 5, "disagree": 0}, "on_each_pair's_order": {"agree": 10, "disagree": 0}, "mean_difference": -0.05, "mean_absolute_difference_as_percent_of_the_mean_size": 2.0, "mean_absolute_difference_in_changes_between_members_as_percent_of_their_mean_size": 8.8}, "rev-vdW-DF2 against r²SCAN+rVV10": {"on_each_member's_sign": {"agree": 5, "disagree": 0}, "on_each_pair's_order": {"agree": 10, "disagree": 0}, "mean_difference": -0.358, "mean_absolute_difference_as_percent_of_the_mean_size": 7.1, "mean_absolute_difference_in_changes_between_members_as_percent_of_their_mean_size": 6.0}}}]}